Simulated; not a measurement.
{"reaction": "AlH(CH3)2 + SiH4 → AlH(SiH3)(CH3) + CH4", "what": "Silylation in the gas: the SiH3 of SiH4 takes the place of CH3 on Al, and that leaves with its H.", "about": "One reaction of two uncharged molecules in the gas. The first is a precursor for atomic layer or chemical vapour deposition, a fragment of one or the product of its earlier exchanges, and the other a co-reactant, etchant, by-product or radical that it may meet. Such reactions run where doses overlap, and are only analogues of those on a surface. The reaction was listed by rule, so the same pair may react faster in another way, and its molecules may never have been made. Each is taken as a monomer, though some, such as BH3 and many of Al's, dimerise. Formulas show which atoms are joined, and no multiple bonds.", "method": {"program": "PySCF 2.15.1, in Gaussian basis sets with density fitting. Elements beyond Kr have scalar-relativistic core potentials, and lighter ones no relativity.", "search": "The learned potential OrbMol-v2 searched each molecule's shapes, conformers and spins. It sought the path from random guesses with the bonds half made, and by drawing the free molecules together, and followed each saddle down on both sides. Isomers of one complex are taken to interconvert freely.", "structures": "The lowest few forms of each molecule and the lowest path's saddles were relaxed in ωB97X-D3(BJ), in def2-TZVP with def2-SVP on C and H. So were that path's intermediates, and the reactants' complex and the deepest one where the potential binds them by over 34 kJ/mol, in one whole spin. That functional also gave the harmonic vibrations (by finite differences), the dipoles, the Mayer bond orders and the Hirshfeld charges, whose free atoms are spherical, spin-restricted Hartree–Fock ones.", "energies": "Single points on those structures in def2-TZVPD, with no counterpoise correction. ωB97M-V is the main method, and each molecule has the spin that is lowest in it. Open shells are unrestricted, and so is a singlet saddle, pair's complex or molecule with a partly filled d shell, where ωB97X-D3(BJ) finds that lower. Those states were tested for stability only in that functional, from which the others start. The d⁰ molecules of Cr, Ru and Os were tested too, unless a doubt says otherwise, but are taken as open shells only where all four functionals prefer that by 8 kJ/mol or more, since exact exchange favours it. Other singlet molecules are restricted and untested. r²SCAN has no exact exchange, and usually puts barriers too low. Spin–orbit coupling is left out, but for the levels of free O, OH and halogen atoms, which are from separate first-order PBE0 runs in our DFT code.", "CCSD(T)": "On restricted Hartree–Fock orbitals with a frozen core, in def2-TZVPP, plus MP2's change on going to def2-QZVPP. It isn't extrapolated to a complete basis. Transition metals' outer s and p shells, and the d shells of Ga to Br and In to I, are correlated in these valence bases with no counterpoise correction, which overbinds their saddles and complexes (by up to 26 kJ/mol, or 39%, in a few tests in MP2).", "thermal_terms": "Ideal gases at 1 bar, of rigid rotors with unscaled harmonic vibrations, each in one conformer. The entropy of modes under about 100 cm⁻¹ is damped by Grimme's formula. All the methods share these terms.", "rates": "Transition-state theory from the free reactants over each saddle, with Eckart's tunnelling. That is in series with their meeting, as hard spheres 5 Å across, and with the products' parting, by detailed balance with such a meeting (or for a single product, with its falling apart at kT/h). They're forward rates, in the limit of high pressure, with any complex in a steady state. An error of 10 kJ/mol changes one eightfold at 300 °C. The shared entropies' error can be tenfold too, and isn't in the spread."}, "known_errors": ["Against measurements on small molecules, ωB97M-V missed three of our five marks. Its reaction enthalpies are off by 7 kJ/mol on average (8%) in 27 cases with no transition metal, which passed, and by 20 (24%) in 14 with one, which missed. Its 16 rates of abstraction are off threefold on average, which passed. Its 12 other rates are off twentyfold, and their changes between like cases by 106%, which missed. The worst are its only two of transition metals: Ti(NMe2)4 with NH3 is ten million times too slow, for no known reason, and Fe(CO)4 with H2, which changes spin, 20,000 times too fast. Its 20 activation energies are off by 7 kJ/mol (42%), which missed. In that order CCSD(T), which lacks that Ti case, is off by 6%, 16%, elevenfold, eightfold and 21%. Four more cases have no calculated rate. Nearly all the rates are of silanes and germanes, and none is of Mo, W, Ru, Rh or Ir, nor of an exchange between centres, a silylation, an addition to an oxo or a transfer of O.", "In 47 random cases with a rate, most of them small, a separate search from other random starts gave one over ten times higher in 1 (2%), by 300,000 times, and over ten times lower in 2.", "DFT refines only the potential's lowest saddle for a stage, unless that fails. "], "molecules": {"AlH(CH3)2": {"spin": "singlet", "reacting_bonds": ["Al–C 1.95 Å, order 1.06"], "charges_e": ["Al +0.55"], "dipole_D": 0.75, "symmetry_number": 2}, "SiH4": {"spin": "singlet", "reacting_bonds": ["H–Si 1.48 Å, order 0.96"], "dipole_D": 0.0, "symmetry_number": 12}, "AlH(SiH3)(CH3)": {"spin": "singlet", "reacting_bonds": ["Al–Si 2.44 Å, order 0.92"], "charges_e": ["Al +0.47"], "dipole_D": 1.15, "symmetry_number": 1}, "CH4": {"spin": "singlet", "reacting_bonds": ["H–C 1.10 Å, order 1.00"], "dipole_D": 0.0, "symmetry_number": 12}}, "reaction_enthalpy_at_298_K_kJ_mol": {"ωB97M-V": 4.9, "PW6B95-D3(BJ)": -6.3, "PBE0-D3(BJ)": -11.6, "r²SCAN-D4": -5.1, "CCSD(T)": -1.9, "range": "16.5 kJ/mol, of values near zero", "signs": "differ"}, "of_which_zero_point_kJ_mol": 6.7, "reaction_entropy_at_298_K_J_mol_K": 8.9, "ωB97M-V_reaction_free_energy_at_1_bar_kJ_mol": {"100 °C": 1.6, "200 °C": 0.8, "300 °C": -0.1, "400 °C": -0.8}, "paths": [{"whole_spin": "singlet", "tries": 128, "path": "The lowest found. A lower one may exist.", "stages": [{"saddle_between": "the reactants' complex and the products' complex, by descents on the potential, whose saddle is like this one", "imaginary_mode_cm-1": "1395i", "enthalpy_over_the_free_reactants_at_298_K_kJ_mol": {"ωB97M-V": 135.8, "PW6B95-D3(BJ)": 119.9, "PBE0-D3(BJ)": 102.7, "r²SCAN-D4": 100.4, "CCSD(T)": 136.4, "range": "36.0 kJ/mol, 30% of their mean size", "signs": "agree"}, "of_which_zero_point_kJ_mol": 3.8, "entropy_at_298_K_J_mol_K": -135.6, "parting": ["Al–C 2.12 Å, order 0.65", "H–Si 1.89 Å, order 0.37"], "forming": ["Al–Si 2.61 Å, order 0.46", "H–C 1.51 Å, order 0.32"], "other_bonds_between_the_two": ["Al–H 1.66 Å, order 0.29"], "charge_on_the_first_reactants_atoms_e": 0.02, "structure_Å": "Al 0.00 0.00 0.00; C 1.90 0.28 -0.32; H 2.49 0.05 0.58; H 2.11 1.32 -0.60; H 2.28 -0.36 -1.13; C -0.79 1.62 1.11; H -0.24 1.28 2.01; H -0.46 2.65 0.91; H -1.86 1.62 1.38; H -0.79 -1.31 0.39; Si -1.20 0.84 -2.16; H -0.78 2.14 -2.76; H -0.62 -0.25 -3.01; H -2.69 0.74 -2.25; H -1.00 1.28 -0.34"}]}], "rates": {"°C": [100, 200, 300, 400], "log10_rate_constant_cm3_per_molecule_and_s": {"ωB97M-V": [-31.8, -27.9, -25.2, -23.2], "PW6B95-D3(BJ)": [-29.6, -26.1, -23.7, -22.0], "PBE0-D3(BJ)": [-27.2, -24.2, -22.2, -20.7], "r²SCAN-D4": [-26.9, -23.9, -22.0, -20.5], "CCSD(T)": [-31.9, -27.9, -25.2, -23.3], "range": [5.0, 4.0, 3.2, 2.8]}, "ωB97M-V_log10_chance_per_collision": [-22.5, -18.6, -16.0, -14.1], "ωB97M-V_limited_at_300_°C_by": "a saddle", "ωB97M-V_tunnelling_factor_at_the_highest_saddle": [4.9, 2.4, 1.8, 1.5]}, "run_times": ["search over shapes, conformers and spins, with the learned potential OrbMol-v2, 4 runs (5 to 10 atoms): 9 to 25 s each on 4 vCPUs (AMD EPYC, Intel Xeon).", "ωB97X-D3(BJ) relaxations and vibrations, and single points in four functionals, in PySCF, 4 runs (5 to 10 atoms): 15 to 170 s each on 4 vCPUs (AMD EPYC).", "search for a reaction's path, with the learned potential OrbMol-v2, 2 runs (15 atoms): 342 to 351 s each on 16 vCPUs (AMD EPYC).", "ωB97X-D3(BJ) saddle search and vibrations, and single points in four functionals, in PySCF (15 atoms): 186 s on 8 vCPUs (AMD EPYC).", "CCSD(T) in a triple-zeta basis, and MP2 in that and a quadruple-zeta one, in PySCF (15 atoms): 355 s on 8 vCPUs (AMD EPYC).", "CCSD(T) in a triple-zeta basis, and MP2 in that and a quadruple-zeta one, in PySCF, 4 runs (5 to 10 atoms): 7 to 202 s each on 4 vCPUs (AMD EPYC)."]}